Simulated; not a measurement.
{"formula": "K2VSe2S", "space_group": "P-1", "property": "Bader charges", "method": {"name": "r²SCAN+rVV10, with Bader's analysis of the density", "program": "our DFT code", "known_error": "In our tests on over 100 crystals, our DFT code's and VASP's mean charges of an element differed by 0.01 e in the median, and by about 0.3 e at most, in perchlorates, where our DFT code's match a calculation with all the electrons."}, "notes": ["A Bader charge is not an oxidation state: in a salt it's usually smaller, and in an alloy it also counts how the atoms share the space.", "Our own script averages the atoms' charges, and gives any maximum of the density on a bond between two like atoms of a non-metal or metalloid to those atoms."], "caution": "The crystal's structure or ground state is in some doubt; see the notes after the results.", "values": {"mean_charges_e": {"K": 0.82, "V": 1.42, "Se": -1.02, "S": -1.03}, "mean_basin_volumes_Å3": {"K": 21.9, "V": 10.8, "Se": 43.5, "S": 32.4}}, "structure": {"cell": {"a": 6.789, "b": 7.247, "c": 8.281, "alpha": 74.79, "beta": 69.12, "gamma": 67.54}, "sites": [["K", "2i", 0.0867, 0.1847, 0.1494], ["K", "2i", 0.344, 0.5656, 0.3118], ["V", "2i", 0.381, 0.0487, 0.664], ["Se", "2i", 0.1603, 0.3663, 0.724], ["Se", "2i", 0.3896, 0.8173, 0.909], ["S", "2i", 0.2774, 0.9447, 0.4862]], "relaxed_in": "r²SCAN+rVV10", "starting_structure": "a guess, made by putting other elements into another crystal's structure, and relaxing or resizing it with learned potentials"}, "ground_state": {"method": "r²SCAN+rVV10", "program": "our DFT code", "energy_above_hull_meV_per_atom": 2, "magnetic_order": "none"}, "notes_on_the_results": {"notes": ["The remaining notes are on the crystal's structure and ground state.", "At its size, the gap in r²SCAN+rVV10 is typically 20 to 40% too narrow, by our tests, and can be under half the real one."]}, "run_times": {"this_property": ["Our DFT code, r²SCAN+rVV10 single point with Bader charges (12 atoms, 120 k-points): 18 s on 16 vCPUs (AMD EPYC)."]}}